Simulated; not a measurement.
{"formula": "B4TeO8", "space_group": "C2/c", "property": "effective masses", "method": {"name": "r²SCAN without spin–orbit coupling or phonons, as the bare bands' conductivity masses, averaged over each edge's carriers at 300 K", "program": "The DFT code and BoltzTraP2 26.3.1"}, "notes": ["A carrier's mass is the harmonic mean over directions.", "The distance to the next band is the least at one k-point, among the states within 0.1 eV of the edge.", "Spin–orbit coupling on its heavy atoms can change the masses markedly.", "Coordinates of k are in the reciprocal axes of the conventional cell.", "The remaining notes are on the crystal's structure and ground state.", "The gap in r²SCAN is typically 20 to 30% too narrow, by our tests."], "caution": "Some of these results are doubtful; see the notes after them.", "structure": {"cell": {"a": 15.735, "b": 4.236, "c": 7.444, "beta": 114.77}, "sites": [["B", "8f", 0.1409, 0.1788, 0.492], ["B", "8f", 0.1958, 0.3037, 0.1996], ["Te", "4e", 0, 0.5466, 0.25], ["O", "8f", 0.0487, 0.2698, 0.4795], ["O", "8f", 0.1315, 0.3076, 0.2986], ["O", "8f", 0.1583, 0.1475, 0.0151], ["O", "8f", 0.2158, 0.3544, 0.6646]], "relaxed_in": "r²SCAN", "starting_structure": "a guess, made by putting other elements into another crystal's structure, and relaxing or resizing it with learned potentials"}, "values": {"electron_mass_mₑ": 3.8, "electron_masses_by_direction_mₑ": {"at 6° from c": 2.1, "at 6° from the normal to the bc plane": 3.5, "along b": 28}, "electron_density_of_states_mass_mₑ": 12, "effective_density_of_conduction_states_at_300_K_per_cm3": 1e+21, "conduction_bottom_at": "zone-boundary point k = (0.5, 0.5, −0.5)", "distance_to_the_next_conduction_band_eV": 0.0, "hole_mass_mₑ": 2.6, "hole_masses_by_direction_mₑ": {"at 7° from the normal to the ab plane": 1.1, "along b": 5.9, "at 7° from a": 7.9}, "hole_density_of_states_mass_mₑ": 4.5, "effective_density_of_valence_states_at_300_K_per_cm3": 2.4e+20, "valence_top_at": "zone-boundary point k = (1, 0, 0)", "distance_to_the_next_valence_band_eV": 0.18}, "ground_state": {"method": "r²SCAN", "program": "dft", "energy_above_hull_meV_per_atom": 11, "magnetic_order": "none"}, "notes_on_the_results": {"on_the_method": {"known_error": "We have no test on bands as narrow as its electrons', whose masses depend strongly on the functional, and whose real carriers often hop as small polarons, while in our tests the holes' masses of nine semiconductors were 13% off HSE06's."}}, "run_times": {"this_property": ["r²SCAN single point with band energies, 5 runs (26 atoms, 48 k-points): from 10 s (bands at 72 k-points) to 27 s (bands at 320 k-points) on 16 vCPUs (AMD EPYC), summing to 1.7 min.", "r²SCAN single point with band energies (26 atoms, 48 k-points, bands at 1 k-point): 14 s on 4 vCPUs (AMD EPYC).", "BoltzTraP2, band interpolation and Boltzmann transport (26 atoms, 6 bands, 596 irreducible k-points): 8 s on 4 vCPUs (AMD EPYC).", "Together these used 29 vCPU-minutes."]}}